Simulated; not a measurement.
{"title": "Electromigration through the bulk of NiSi2: activation energies and diffusion coefficients", "crystal": {"formula": "NiSi2", "structure": "fluorite", "space group": "Fm-3m (225)", "note": "Which defect holds an excess of Si is unsure. ", "r²SCAN conventional cell's edges in Å, and its angles": [5.386, 5.386, 5.386, 90.0, 90.0, 90.0]}, "method": "Plane-wave PAW DFT in our DFT code, in a periodic cell of 96 sites, at the perfect crystal's lattice at 0 K, with no spin–orbit coupling or zero-point energy. The learned potential PET-MAD proposed the starting structures, and gives none of the values. Structures and vibrations are r²SCAN's, without spin, with 0.25 eV of Gaussian smearing and k-points about 0.21 Å⁻¹ apart. Energies are single points on an interpolated mesh that is three times as fine, extrapolated from 0.15 eV of smearing to none, each with a search for lower electronic and magnetic states at 0.41 Å⁻¹. PBEsol and RPBE take those structures, scaled to their own volumes of the crystal. The smooth cutoff's middle is 480 eV in r²SCAN and 360 eV in the others. Each energy is corrected to zero pressure, by r²SCAN's stress and bulk modulus. Saddles are from climbing-image elastic bands, and each carrier counts only the lowest routes that were found.", "lab_check": "This method missed its lab check. The main method differed from the measured values of 12 energies of vacancies' formation and migration by 12% on average; 5 elements' activation energies of self-diffusion by 3% on average; 5 elements' diffusion coefficients at high temperatures by a factor of 6.9 on average (all too low); 7 tracers' activation energies in compounds by 27% on average (5 too high); and 4 tracers' diffusion coefficients in compounds by a factor of 110 on average (all too low). Those are in Al, Co, Cu, Mo, MoSi2, Ni2Si, Ni3Al, NiAl, TiAl and W, and we found no firm value for Ru, Rh or Ir. Only the compounds' tracers were outside our limits. Compounds were taken as exactly stoichiometric, though a slight excess of one element can move their energies by more than these misses.", "our_tests": "In r²SCAN, in five or six crystals of high symmetry, cells of over twice the size moved 24 single defects' formation energies by 2% on average (0.13 eV at most), and 10 vacancies' barriers by 2% (0.08 eV). One of those cells' 9 searches for an interstitial missed its lowest form, by 0.2 eV. Denser k-points moved such energies by under 1% on average, and prefactors by up to threefold. A second search, on another potential, repeated 20 of 20 defects' barriers, and VASP's single points differed on 13 by under 1% on average (0.04 eV at most). A search can still miss a lower form or route. ", "about": "A current moves atoms by biasing their diffusion, and this gives that diffusion through the bulk, from the listed carriers alone. Their walks' count of parallel paths can be threefold off. A narrow line's surfaces and boundaries are usually faster. An activation energy is the slope of an Arrhenius plot at 300 °C, and includes the carrier's formation. An element's D is its drift speed under a unit force on its atoms, times kT. It counts only net transport. Cycles that swap like atoms add nothing to it, so a tracer can diffuse many times faster, with a lower activation energy. The faster element's drift first changes the composition, while a void needs whole formula units to leave, whose D is that with the composition kept. The divacancy has one vacancy of each element, and an antisite's vacancy is on the sites that the antisite has joined. Defects are dilute and in equilibrium, which a real film may be far from at 400 °C or less. All methods take their entropies from r²SCAN's classical harmonic vibrations, with any under 1.0 THz raised to that, and with an even thermal expansion to first order. Electrons' and spins' entropies are left out. A compound's formation energies are effective ones: the slope of the Arrhenius plot of a defect's number at 300 °C, at a fixed composition, which is about zero for the defect that holds an excess. An excess of either element is held in solution, though a real crystal may shed it as another phase. The temperatures stand for a working chip, an accelerated test and the hottest step in making its wiring, at zero pressure. The current's force isn't calculated here.", "carriers that rest as other defects, in r²SCAN": {"Si interstitial": "Si on Ni's site and Ni interstitial"}, "by composition": {"stoichiometric": {"in any direction": {"each carrier's activation energy at its limiting saddle, eV": {"Ni vacancy": {"r²SCAN": 2.86, "PBEsol": 3.03, "RPBE": 2.64}, "Si vacancy": {"r²SCAN": 2.0, "PBEsol": 2.02, "RPBE": 1.89}, "Ni antisite with a vacancy": {"r²SCAN": 3.68, "PBEsol": 3.3, "RPBE": 3.01}, "divacancy": {"r²SCAN": 2.92, "PBEsol": 2.98, "RPBE": 2.68}, "Ni interstitial": {"r²SCAN": 4.55, "PBEsol": 3.77, "RPBE": 3.57}, "Si interstitial": {"r²SCAN": 4.65, "PBEsol": 4.14, "RPBE": 3.85}}, "Ni": {"set mainly, in r²SCAN at 300 °C, by the": "divacancy", "activation energy, eV": {"r²SCAN": 2.9, "PBEsol": 2.99, "RPBE": 2.66, "spread": "0.33 eV, or 12% of their mean size"}, "r²SCAN prefactor, cm²/s": 3.0, "r²SCAN activation volume, in atoms' volumes": 0.73}, "Si": {"set mainly, in r²SCAN at 300 °C, by the": "Si vacancy", "activation energy, eV": {"r²SCAN": 2.0, "PBEsol": 2.02, "RPBE": 1.89, "spread": "0.13 eV, or 6% of their mean size"}, "r²SCAN prefactor, cm²/s": 0.08, "r²SCAN activation volume, in atoms' volumes": 0.6, "log10 of D, in cm²/s": {"100 °C": {"r²SCAN": -28.1, "PBEsol": -28.9, "RPBE": -27.1, "spread": 1.8}, "300 °C": {"r²SCAN": -18.7, "PBEsol": -19.4, "RPBE": -18.1, "spread": 1.3}, "400 °C": {"r²SCAN": -16.1, "PBEsol": -16.7, "RPBE": -15.6, "spread": 1.1}}}, "whole formula units": {"set mainly, in r²SCAN at 300 °C, by the": "divacancy", "activation energy, eV": {"r²SCAN": 2.9, "PBEsol": 2.99, "RPBE": 2.66, "spread": "0.33 eV, or 12% of their mean size"}, "r²SCAN prefactor, cm²/s": 10.0, "r²SCAN activation volume, in atoms' volumes": 0.73}}}, "0.2 at.% more Ni": {"in any direction": {"each carrier's activation energy at its limiting saddle, eV": {"Ni vacancy": {"r²SCAN": 3.76, "PBEsol": 3.63, "RPBE": 3.26}, "Si vacancy": {"r²SCAN": 1.55, "PBEsol": 1.72, "RPBE": 1.58}, "Ni antisite with a vacancy": {"r²SCAN": 1.88, "PBEsol": 2.11, "RPBE": 1.76}, "divacancy": {"r²SCAN": 3.37, "PBEsol": 3.28, "RPBE": 2.99}, "Ni interstitial": {"r²SCAN": 3.65, "PBEsol": 3.17, "RPBE": 2.94}, "Si interstitial": {"r²SCAN": 5.1, "PBEsol": 4.44, "RPBE": 4.17}}, "Ni": {"set mainly, in r²SCAN at 300 °C, by the": "Ni antisite with a vacancy", "activation energy, eV": {"r²SCAN": 1.88, "PBEsol": 2.11, "RPBE": 1.74, "spread": "0.36 eV, or 19% of their mean size"}, "r²SCAN prefactor, cm²/s": 1e-06, "r²SCAN activation volume, in atoms' volumes": 0.94, "log10 of D, in cm²/s": {"100 °C": {"r²SCAN": -31.2, "PBEsol": -33.9, "RPBE": -29.1, "spread": 4.8}, "300 °C": {"r²SCAN": -22.3, "PBEsol": -24.0, "RPBE": -20.9, "spread": 3.1}, "400 °C": {"r²SCAN": -19.9, "RPBE": -18.6}}}, "Si": {"set mainly, in r²SCAN at 300 °C, by the": "Si vacancy", "activation energy, eV": {"r²SCAN": 1.55, "PBEsol": 1.72, "RPBE": 1.58, "spread": "0.17 eV, or 10% of their mean size"}, "r²SCAN prefactor, cm²/s": 0.001, "r²SCAN activation volume, in atoms' volumes": 0.7, "log10 of D, in cm²/s": {"100 °C": {"r²SCAN": -23.9, "PBEsol": -26.1, "RPBE": -24.1, "spread": 2.2}, "300 °C": {"r²SCAN": -16.6, "PBEsol": -18.0, "RPBE": -16.7, "spread": 1.4}, "400 °C": {"r²SCAN": -14.5, "PBEsol": -15.7, "RPBE": -14.6, "spread": 1.2}}}, "whole formula units": {"set mainly, in r²SCAN at 300 °C, by the": "Ni antisite with a vacancy", "activation energy, eV": {"r²SCAN": 1.88, "PBEsol": 2.11, "RPBE": 1.74, "spread": "0.36 eV, or 19% of their mean size"}, "r²SCAN prefactor, cm²/s": 4e-06, "r²SCAN activation volume, in atoms' volumes": 0.94, "log10 of D, in cm²/s": {"100 °C": {"r²SCAN": -30.8, "PBEsol": -33.4, "RPBE": -28.6, "spread": 4.8}, "300 °C": {"PBEsol": -23.5, "RPBE": -20.4}, "400 °C": {"r²SCAN": -19.4, "RPBE": -18.1}}}}}, "0.2 at.% more Si": {"in any direction": {"each carrier's activation energy at its limiting saddle, eV": {"Ni vacancy": {"r²SCAN": 2.28, "PBEsol": 2.2, "RPBE": 1.94}, "Si vacancy": {"r²SCAN": 2.3, "PBEsol": 2.44, "RPBE": 2.24}, "Ni antisite with a vacancy": {"r²SCAN": 4.85, "PBEsol": 4.97, "RPBE": 4.41}, "divacancy": {"r²SCAN": 2.62, "PBEsol": 2.56, "RPBE": 2.33}, "Ni interstitial": {"r²SCAN": 5.14, "PBEsol": 4.6, "RPBE": 4.27}, "Si interstitial": {"r²SCAN": 4.36, "PBEsol": 3.73, "RPBE": 3.5}}, "Ni": {"set mainly, in r²SCAN at 300 °C, by the": "Ni vacancy", "activation energy, eV": {"r²SCAN": 2.3, "PBEsol": 2.21, "RPBE": 1.95, "spread": "0.35 eV, or 16% of their mean size"}, "r²SCAN prefactor, cm²/s": 0.006, "r²SCAN activation volume, in atoms' volumes": 0.41, "log10 of D, in cm²/s": {"100 °C": {"r²SCAN": -33.3, "PBEsol": -32.2, "RPBE": -28.5, "spread": 4.8}, "300 °C": {"PBEsol": -21.7, "RPBE": -19.2}, "400 °C": {"r²SCAN": -19.4, "PBEsol": -18.8, "RPBE": -16.7, "spread": 2.7}}}, "Si": {"set mainly, in r²SCAN at 300 °C, by the": "Si vacancy", "activation energy, eV": {"r²SCAN": 2.3, "PBEsol": 2.44, "RPBE": 2.24, "spread": "0.20 eV, or 8% of their mean size"}, "r²SCAN prefactor, cm²/s": 1.0, "r²SCAN activation volume, in atoms' volumes": 0.79, "log10 of D, in cm²/s": {"100 °C": {"r²SCAN": -31.0, "PBEsol": -32.9, "RPBE": -30.3, "spread": 2.6}, "300 °C": {"r²SCAN": -20.2, "PBEsol": -21.4, "RPBE": -19.8, "spread": 1.6}, "400 °C": {"r²SCAN": -17.2, "PBEsol": -18.2, "RPBE": -16.9, "spread": 1.3}}}, "whole formula units": {"set mainly, in r²SCAN at 300 °C, by the": "Ni vacancy", "activation energy, eV": {"r²SCAN": 2.3, "PBEsol": 2.33, "RPBE": 2.22, "spread": "0.12 eV, or 5% of their mean size"}, "r²SCAN prefactor, cm²/s": 0.02, "r²SCAN activation volume, in atoms' volumes": 0.41, "log10 of D, in cm²/s": {"100 °C": {"r²SCAN": -32.8, "PBEsol": -32.7, "RPBE": -30.1, "spread": 2.7}, "300 °C": {"PBEsol": -21.5, "RPBE": -19.7}, "400 °C": {"PBEsol": -18.5, "RPBE": -16.8}}}}}}, "for reference, copper, calculated alike": {"set mainly, in r²SCAN at 300 °C, by the": "Cu vacancy", "activation energy, eV": {"r²SCAN": 1.96, "PBEsol": 2.07, "RPBE": 1.68, "spread": "0.39 eV, or 20% of their mean size"}, "r²SCAN prefactor, cm²/s": 0.05, "r²SCAN activation volume, in atoms' volumes": 0.83, "log10 of D, in cm²/s": {"100 °C": {"r²SCAN": -27.8, "PBEsol": -29.3, "RPBE": -24.1, "spread": 5.2}, "300 °C": {"r²SCAN": -18.6, "PBEsol": -19.5, "RPBE": -16.1, "spread": 3.4}, "400 °C": {"r²SCAN": -16.0, "PBEsol": -16.8, "RPBE": -13.9, "spread": 2.9}}}, "doubts": ["Some of these results are doubtful; see the notes after them."], "notes_on_the_results": {"doubts": ["It leaves out the Si antisite with a vacancy, which could be faster.", "For the divacancy: One of its main hops, in some method, has a prefactor that is about a hundredfold or more from our hops' median. We haven't tested whether the harmonic approximation holds there, so what it carries may be far off.", "For the Ni interstitial: One of its main hops, in some method, has a prefactor that is about a hundredfold or more from our hops' median. We haven't tested whether the harmonic approximation holds there, so what it carries may be far off."]}}